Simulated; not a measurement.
{"what": "One Kr atom of 50 eV hits Si(100)-(2×1), with one Cl on each dimer atom, along the normal, as an ion from a plasma would", "aimed_at": "point 1 of an evenly scattered sequence", "series": "Other records change one of the energy, the projectile, the angle, the aim and the surface.", "method": "Born–Oppenheimer dynamics on r²SCAN forces from plane-wave PAW DFT in VASP, at a cutoff of 400 eV, with the PAW files Si_GW, H_GW, Cl_h and Kr_GW, the Γ point, Gaussian smearing of 0.08 eV and no dipole correction. Our script moved the atoms by velocity Verlet, with a varying time step. The slab was relaxed in r²SCAN, to forces of 0.03 eV/Å, and starts at rest, with no thermal or zero-point motion. The Kr arrives as a neutral atom with 50 eV far from the surface, and stands for an ion that has been neutralised on its way in. The atoms at the slab's back are on weak springs, with friction and a mass of at least 16 daltons, so that they take up the shock as a deep solid would. Atoms over 6.1 Å to the side of the first contact have a weaker friction, which takes up what would have spread sideways, unless the projectile has touched them or they're off their sites. Spin-polarised states are tried as atoms come loose. They're also tried every 70 steps while a bond is broken. From 140 fs on, up to 32 more trials come every four steps while a recoil of B, C, N, O, S, Se, Mo or W that has been torn from its bonds has no moment, or has come back with a high spin (when a lower one is tried), and up to 20 of them every ten steps while a bond is broken and there's no spin. A torn recoil counts as loose. If a trial's state is lower, and the atom or group that gains the moment is loose, that gets the difference back as motion, having been pulled back by too high a state. Otherwise the difference is lost. Whatever comes clear of the slab is taken out of the cell, and its energy is corrected for the rest of its way by calculating it and the slab apart. The run ends 60 fs after the last atom had 1 eV or was on its way out, or at a limit of time or steps. It goes on for up to 510 fs after the hardest collision while a halogen, or a projectile heavier than He, is driven in and most of the energy is potential, since it may then rebound. This one reached its limit at 700 fs, and was continued while something was on its way out, for up to half as long again. If a bond has changed, an atom other than H is over 2 Å from its place, or the slab has gained or lost an atom, it's then relaxed with its back held, which is a sudden quench.", "surface": "The slab was cut from the bulk crystal, with 7 atomic layers and an H-capped back. The lowest 2 layers and their H are held. For this impact it was repeated sideways, to 2 times the area and thickened by 2.7 Å of its crystal. The cell is Si₁₄₄Cl₁₆H₃₂, over 236 Å², and 13.6 Å thick. Here only 64 atoms count as its back, and the rest are free.", "known_errors": "This is one trajectory, and no yield or mean. The first collision changes smoothly with the aim and the energy, but what leaves and what damage stays can change wholly with a shift of a few tenths of an Å, as a real surface's vibrations would bring. The surface is undamaged, where one under a plasma is soon disordered. The electrons stay in their ground state, so an ion's neutralisation energy and any heating of the electrons are left out. Along the part of its path that lies no more than 1 Å outside the slab, Lindhard and Scharff's formula puts the projectile's loss to them at 3.9 eV (8% of its energy), which is only a rough guide for so slow an atom. The usual cells' sizes and frictions were tested with the learned potential NEP89 and a ZBL repulsion, on 780 impacts of Ar at 25 to 75 eV on 13 surfaces, against cells of about 800 to 1,500 atoms, which for the amorphous ones were wider but no deeper. The projectile's fate was the same in 97%, and the energy that it kept differed by a mean 0.4% of the impact's. Where either cell lost an atom off its top, both lost as many in about 70%. The counts of broken bonds differed by 28% of their mean. This sort of impact hasn't been checked against measurements.", "doubts": ["Some of these results are doubtful; see the notes after them."], "depths": "Depths count down from the host's top, which is the highest atom of its own elements in the slab at rest, outside any loose molecule, and are negative above that. Bonds are judged by distance.", "first_atoms_near_the_line_of_flight_in_r²SCAN": [{"atom": "Si", "depth_Å": 1.21, "off_the_line_by_Å": 1.91, "bonded_to": "4 Si", "its_shortest_bond_Å": 2.35}, {"atom": "Si", "depth_Å": 2.45, "off_the_line_by_Å": 0.14, "bonded_to": "4 Si", "its_shortest_bond_Å": 2.37}, {"atom": "Si", "depth_Å": 3.84, "off_the_line_by_Å": 1.84, "bonded_to": "4 Si", "its_shortest_bond_Å": 2.37}, {"atom": "Si", "depth_Å": 6.65, "off_the_line_by_Å": 1.81, "bonded_to": "4 Si", "its_shortest_bond_Å": 2.34}], "outcome_in_r²SCAN": "The Kr is reflected, and keeps 2.04 eV (4.1% of its energy). Knocked out through the back: Si. The impact reaches the slab's back, so the slab wasn't relaxed.", "the_trajectory_in_r²SCAN": {"fs": 808, "steps": 344, "the_projectile's_greatest_depth_Å": 5.6, "its_closest_approaches_Å": {"Cl": 2.64, "Si": 1.63}, "falls_to_a_lower_electronic_state": ["0.03 eV at 85 fs", "0.12 eV at 382 fs", "0.02 eV at 595 fs"], "what_came_clear": [{"what": "Si", "through": "the back", "clear_after_fs": 151, "from_depths_Å": [8.0], "kinetic_energy_far_away_eV": 15.13, "degrees_from_the_normal": 2, "cost_of_the_rest_of_its_way_when_taken_out_eV": 0.12}, {"what": "Kr", "through": "the top", "clear_after_fs": 808, "kinetic_energy_far_away_eV": 2.04, "degrees_from_the_normal": 2, "turned_by_degrees": 178, "cost_of_the_rest_of_its_way_when_taken_out_eV": 0.03}], "greatest_kinetic_energy_of_one_of_the_slab's_atoms_eV": {"Si": {"in_the_trajectory": 25.8, "from_a_head-on_collision_of_two_free_atoms": 37.6}, "Cl": {"in_the_trajectory": 0.43, "from_a_head-on_collision_of_two_free_atoms": 41.78}}, "where_the_energy_is_at_the_end_eV": {"the_motion_of_all_that_left": 17.17, "the_motion_of_all_that_stayed": 3.81, "potential_energy": 12.58, "taken_up_by_friction": 16.39, "lost_in_changes_of_electronic_state": 0.17, "lost_by_the_total's_error": -0.12}, "some_steps": {"columns": ["fs", "the projectile's depth, Å", "its kinetic energy, eV", "its nearest atom, Å", "the slab's kinetic energy, eV", "the potential energy, eV"], "rows": [[1.2, -4.71, 50.04, "Cl 3.80", 0.0, -0.04], [7.3, -4.06, 49.95, "Cl 3.35", 0.0, 0.06], [13.3, -3.41, 49.48, "Cl 2.98", 0.0, 0.54], [19.4, -2.76, 48.45, "Cl 2.73", 0.04, 1.55], [25.6, -2.11, 47.52, "Cl 2.64", 0.18, 2.35], [31.8, -1.46, 47.63, "Cl 2.74", 0.47, 1.97], [38.0, -0.81, 47.74, "Si 2.81", 0.69, 1.65], [44.3, -0.16, 45.47, "Si 2.41", 0.81, 3.82], [58.2, 1.12, 23.4, "Si 1.63", 8.83, 17.97], [117.0, 3.63, 5.77, "Si 3.09", 22.42, 21.05], [316.2, 3.57, 2.8, "Si 2.75", 7.63, 17.74], [583.2, 0.11, 1.63, "Si 2.51", 6.05, 14.6], [796.2, -4.44, 2.08, "Cl 4.08", 3.95, 12.55]]}}, "the_hardest_collision": {"about": "The step with the greatest force on the projectile, before anything had left. Its potential energy counts from the slab at rest and the projectile far away, and is a single point in each method on r²SCAN's structures. ", "fs": 58.2, "depth_Å": 1.12, "nearest_atom": "Si", "distance_Å": 1.63, "r²SCAN_force_eV_per_Å": 37.5, "the_projectile's_kinetic_energy_eV": 23.4, "potential_energy_eV": {"r²SCAN": 17.97, "r²SCAN+rVV10": 17.73, "PBEsol": 16.86, "RPBE": 18.58}, "the_methods'_spread": "1.72 eV, which is 3% of the impact's energy"}, "starting_structure": {"about": "36 atoms at and beneath the first contact, relaxed in r²SCAN. All places are in Cartesian Å, with x and y from the aim, and z from the host's top. The line of flight crosses x = y = 0 at z = 3.93.", "cell": [[10.872, 10.872, 0.0], [-10.872, 10.872, 0.0], [0.0, 0.0, 27.6]], "r²SCAN_gap_on_these_k-points_eV": 1.22, "atoms": ["Cl -0.15 2.74 1.94", "Cl -2.87 0.03 1.94", "Cl 2.59 0.01 1.93", "Cl -0.13 -2.71 1.93", "Si -0.64 3.23 0.00", "Si -3.36 0.52 0.00", "Si 4.79 -2.20 0.00", "Si 2.08 -4.92 0.00", "Si 3.08 -0.49 0.00", "Si 0.37 -3.21 0.00", "Si -2.35 4.94 0.00", "Si -5.07 2.23 0.00", "Si -1.56 1.44 -1.21", "Si 1.16 4.16 -1.21", "Si -4.28 -1.28 -1.21", "Si 3.87 -4.00 -1.21", "Si 1.29 -1.41 -1.21", "Si 4.01 1.30 -1.21", "Si -1.43 -4.13 -1.21", "Si -4.15 4.02 -1.21", "Si -0.14 0.01 -2.45", "Si 2.58 2.73 -2.45", "Si -2.86 -2.70 -2.45", "Si 2.58 -2.71 -2.69", "Si -2.85 2.73 -2.69", "Si 5.30 0.01 -2.69", "Si 1.22 1.37 -3.84", "Si -1.49 -1.35 -3.84", "Si 3.94 -1.35 -4.02", "Si 1.23 -4.07 -4.02", "Si -1.49 4.08 -4.02", "Si -4.21 1.37 -4.02", "Si 2.56 0.04 -5.29", "Si -0.16 -2.68 -5.29", "Si -0.10 2.70 -5.29", "Si -2.82 -0.02 -5.29"]}, "notes_on_the_results": {"doubts": ["The run reached its limit of time at 700 fs, and was stopped at 808, so more might yet have happened."]}, "run_times": ["r²SCAN relaxation in VASP (192 atoms): 1,309 s on 32 vCPUs (AMD EPYC).", "single points of a free atom or molecule in VASP, in several spin states (r²SCAN), 2 runs (1 atoms): 33 to 36 s each on 16 vCPUs (AMD EPYC, Intel Xeon).", "a leg of a r²SCAN trajectory in VASP, 11 runs (193 atoms): 1,085 to 8,603 s each on 32 vCPUs (AMD EPYC).", "single points in VASP (r²SCAN, r²SCAN+rVV10, PBEsol, RPBE), 2 runs (192 to 193 atoms): 327 to 635 s each on 32 vCPUs (AMD EPYC).", "single points of a free atom or molecule in VASP, in several spin states (r²SCAN, r²SCAN+rVV10, PBEsol, RPBE) (1 atoms): 46 s on 16 vCPUs (AMD EPYC).", "r²SCAN single point in VASP, with Bader's charges by critic2 (192 atoms): 836 s on 32 vCPUs (Intel Xeon)."]}